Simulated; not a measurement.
{"series": "Adsorption of SiMeCl3 on α-Al₂O₃(0001)", "what_changes": "how the surface is ended", "about": "These values are gathered from the members' own records, and the series may have further members that aren't given here. A pair of members is compared in the methods that have both. The methods disagree on it if two put it in opposite orders, each by more than any stated margin, and it's otherwise too close to tell if one is within that margin. Signs are counted likewise. A percentage is null where the mean size is within the margin. Agreement between methods doesn't show that they're right.", "quantities": [{"quantity": "adsorption energy, in eV", "methods_and_checks": ["Plane-wave PAW DFT, with one adsorbate in a periodic slab's cell. A learned potential proposed the poses, r²SCAN+rVV10 relaxed the best, and the other functionals took its lowest structure, which they relaxed again on metals and left as it was elsewhere, so another form may be lower in them. Each value is for the lowest structure found in which the adsorbate stays whole, counted from the clean slab and the free adsorbate, and is negative for binding. A member that reacted in every start, or in effect in its lowest structure, is missing. Reactions weren't searched for and no barrier was calculated, so a member with no remark on a lower product may be only metastable too. Members can also differ in their cell, as each one's coverage shows, and unlike surfaces in their slab's thickness and in how fully they're ended."], "members": [{"member": "bare α-Al₂O₃(0001)", "note": "0.7 per nm²; Cl bonded to the surface's Al at 2.42 Å; the search also met a lower product of a reaction, at -2.46 eV in r²SCAN+rVV10; its class is unchecked against measurements", "r²SCAN+rVV10": -0.92, "rev-vdW-DF2": -0.81, "RPBE-D3": -0.86, "HSE06-D3": -1.11, "ωB97M-V": -0.94}, {"member": "fluorinated α-Al₂O₃(0001), with 15.3 bridging F per nm²", "note": "0.7 per nm²; no bond to the surface; its class is unchecked against measurements", "r²SCAN+rVV10": -0.33, "rev-vdW-DF2": -0.29, "RPBE-D3": -0.34, "HSE06-D3": -0.45, "ωB97M-V": -0.36}, {"member": "hydroxylated α-Al₂O₃(0001), with 15.3 bridging OH per nm²", "note": "0.7 per nm²; hydrogen-bonded; its class is unchecked against measurements", "r²SCAN+rVV10": -0.53, "rev-vdW-DF2": -0.48, "RPBE-D3": -0.59, "HSE06-D3": -0.65, "ωB97M-V": -0.57}], "agreement": {"margin": 0.05, "all methods": {"on_each_member's_sign": {"agree": 3, "disagree": 0}, "on_each_pair's_order": {"agree": 3, "disagree": 0}}, "rev-vdW-DF2 against r²SCAN+rVV10": {"on_each_member's_sign": {"agree": 3, "disagree": 0}, "on_each_pair's_order": {"agree": 3, "disagree": 0}, "mean_difference": 0.0667, "mean_absolute_difference_as_percent_of_the_mean_size": 11.2, "mean_absolute_difference_in_changes_between_members_as_percent_of_their_mean_size": 11.9}, "RPBE-D3 against r²SCAN+rVV10": {"on_each_member's_sign": {"agree": 3, "disagree": 0}, "on_each_pair's_order": {"agree": 3, "disagree": 0}, "mean_difference": -0.00333, "mean_absolute_difference_as_percent_of_the_mean_size": 7.3, "mean_absolute_difference_in_changes_between_members_as_percent_of_their_mean_size": 20.3}, "HSE06-D3 against r²SCAN+rVV10": {"on_each_member's_sign": {"agree": 3, "disagree": 0}, "on_each_pair's_order": {"agree": 3, "disagree": 0}, "mean_difference": -0.143, "mean_absolute_difference_as_percent_of_the_mean_size": 24.2, "mean_absolute_difference_in_changes_between_members_as_percent_of_their_mean_size": 11.9}, "ωB97M-V against r²SCAN+rVV10": {"on_each_member's_sign": {"agree": 3, "disagree": 0}, "on_each_pair's_order": {"agree": 3, "disagree": 0}, "mean_difference": -0.03, "mean_absolute_difference_as_percent_of_the_mean_size": 5.1, "mean_absolute_difference_in_changes_between_members_as_percent_of_their_mean_size": 3.4}}}]}